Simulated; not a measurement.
{"material": "Pa-3 RuTe₂(100) on F-43m SiC(110)", "family": "junctions of semiconductors and insulators", "design": {"substrate": "SiC", "film": "RuTe2", "fit": 1}, "method": "One abrupt interface between two stoichiometric slabs in vacuum, at 0 K, with the film strained to the substrate. Indices are on the axes of each space group's standard setting. Each crystal was relaxed beforehand in r²SCAN+rVV10 in VASP. The learned potential PET-MAD ranked its faces and endings, and with D3 chose the arrangement, and but for magnetic metals and some other magnets set the film's thinning and inner displacements and each slab's far face, which DFT holds as they are. r²SCAN+rVV10 in our DFT code (PAW, 480 eV, dipole correction) relaxed up to 6 Å on each side of the interface, and the same atoms of each slab alone, for up to three pairs of endings. The values are those of the pair with the highest work of separation less the cost of its two cuts, which is the potential's less what the bare slabs gain in DFT. Band edges are those of the unstrained bulk crystals in HSE06, plus any spin–orbit shift from r²SCAN in VASP, lined up by the atoms' potentials in each slab's middle, and followed to the interface along any field there.", "check_against_measurements": {"summary": "The valence offsets were compared with published measurements on 103 pairs, whatever face was measured, and the conduction offsets on 40, many of them derived from measured gaps. They were 0.91 and 0.93 eV off (root mean square). Half of the valence offsets were within 0.38 eV, but 19 missed by over 1 eV, and the worst by 3.9 eV. Sorted afterwards, those with a face that is said to be made neutral by a partly filled plane, or with a warning of a field, did no better than predicting no change, and those with a gap of over 6 eV were about 1.2 eV off. The work and the dipole are unchecked. About a fifth of the library was added after this comparison: most of its magnets, ordered alloys and semimetals, every crystal of over 24 atoms, and those with Pr, Nd or a noble gas.", "properties": {"valence offset": {"bar": "missed, with a mean error in a change of 0.92 eV, against a bar of 0.35 and 1.76 for predicting no change", "least_change_taken_as_resolved": "0.95 eV"}, "conduction offset": {"bar": "missed, with a mean error in a change of 0.70 eV, against a bar of 0.35 and 1.42 for predicting no change", "least_change_taken_as_resolved": "0.95 eV"}}}, "known_limit": "Our DFT code often warns that a k-mesh, which is shifted off Γ, lacks the crystal's symmetry. For 107 bulk crystals with that warning, the HSE06 gaps were within 0.1 eV of VASP's. Its effect on the slabs is untested.", "warnings": ["Nothing tests how far the two crystals would react in time, or whether this interface could be grown. Other faces, endings or oxygen contents can give very different values."], "caution": "Some of these results are doubtful; see the notes after them.", "substrate": {"formula": "SiC", "space_group": "F-43m", "lattice_lengths_A": [4.35, 4.35, 4.35], "face": "(110)", "cells_in_the_ending": 1, "outer_planes_before_relaxing": "SiC, SiC at 1.5 Å", "on_the_relaxed_bare_face": "each element's outermost atom lies at a depth of 0.0 Å for C and 0.2 Å for Si", "hse06_gap_eV": 2.22, "r2scan_rvv10_gap_without_spin_orbit_coupling_eV": 1.68, "spin_orbit_coupling_included": false, "bare_ionisation_energy_eV": 6.72, "bare_electron_affinity_eV": 4.49}, "film": {"formula": "RuTe2", "space_group": "Pa-3", "lattice_lengths_A": [6.417, 6.417, 6.417], "face": "(100)", "cells_in_the_ending": 1, "outer_planes_before_relaxing": "Te₂, Ru₂ at 0.8 Å, Te₂ at 1.6 Å", "on_the_relaxed_bare_face": "each element's outermost atom lies at a depth of 0.0 Å for Te and 1.0 Å for Ru", "note": "The lattice lengths are the unstrained crystal's, and the bare levels the strained film's.", "hse06_gap_eV": 0.7, "r2scan_rvv10_gap_without_spin_orbit_coupling_eV": 0.26, "spin_orbit_coupling_included": true, "bare_ionisation_energy_eV": 5.63, "bare_electron_affinity_eV": 4.93}, "fit": "2 cells of RuTe₂(100) on 6 of SiC(110), with [01-1] along [001], in 80.3 Å² and 228 atoms; the film is strained by +1.7% and −4.1% in the plane and +0.8% along its normal", "values": {"valence_offset_eV": 0.58, "conduction_offset_eV": -0.95, "work_of_separation_J_per_m2": 1.43, "shortest_distance_across_A": 2.13, "interface_dipole_eV": -0.51, "alignment": "straddling (type I), with the lower conduction edge in RuTe₂ and the higher valence edge in RuTe₂"}, "standard_errors": {}, "definitions": {"valence_offset_eV": "The film's valence edge less the substrate's.", "conduction_offset_eV": "The film's conduction edge less the substrate's.", "work_of_separation_J_per_m2": "The energy to part the interface into two relaxed slabs, with the film still strained.", "shortest_distance_across_A": "The shortest distance between an atom of the substrate and one of the film.", "interface_dipole_eV": "How far joining raises the film's levels against the substrate's, from where a common vacuum level puts them."}, "search": ["the learned potential PET-MAD, with D3's dispersion, relaxed 32 placings, and has a work of separation of 1.43 J/m² for this one", "SiC ends, before relaxing and in one cell of its face, in SiC, SiC at 1.5 Å", "RuTe₂ ends, before relaxing and in one cell of its face, in Te₂, Ru₂ at 0.8 Å, Te₂ at 1.6 Å"], "other_endings": [], "bonding": "shortest distance across 2.13 Å (Te–C, the film's atom first); contacts within 1.17 times their covalent radii and 0.7 Å of both atoms' shortest: Te–C 5.0 per nm² at 2.13–2.30 Å, Ru–C 1.2 per nm² at 2.36 Å, Ru–Si 6.2 per nm² at 2.42–2.63 Å, Te–Si 5.0 per nm² at 2.73–2.82 Å", "structure": {"cell_A": [[0.0, 8.701, 0.0], [-9.228, 0.0, 0.0], [0.0, 0.0, 53.76]], "symbols": "Si C Si C Si C Si C Si C Si C Si C Si C Si C Si C Si C Si C Si C Si C Si C Si C Si C Si C Si C Si C Si C Si C Si C Si C Si C Si C Si C Si C Si C Si C Si C Si C Si C Si C Si C Si C Si C Si C Si C Si C Si C Si C Si C Si C Si C Si C Si C Si C Si C Si C Si C Si C Si C Si C Si C Si C Si C Si C Si C Si C Si C Si C Si C Si C Si C Si C Si C Si C Si C Si C Si C Si C Te Te Ru Ru Te Te Te Te Ru Ru Te Te Te Te Ru Ru Te Te Te Te Ru Ru Te Te Te Te Ru Ru Te Te Te Te Ru Ru Te Te Te Te Ru Ru Te Te Te Te Ru Ru Te Te Te Te Ru Ru Te Te Te Te Ru Ru Te Te Te Te Ru Ru Te Te Te Te Ru Ru Te Te Te Te Ru Ru Te Te Te Te Ru Ru Te Te", "substrate_atoms": 144, "positions_from_the_learned_potential_A": [[-4.62, 1.95, 7.27], [-6.15, 1.13, 7.04], [-6.15, 0.0, 8.5], [-4.62, 3.29, 8.54], [-4.62, 2.17, 10.11], [-6.15, 1.08, 10.09], [-6.15, 0.0, 11.63], [-4.62, 3.27, 11.63], [-4.61, 2.18, 13.17], [-6.15, 1.09, 13.17], [-6.15, 0.0, 14.7], [-4.61, 3.26, 14.7], [-4.61, 2.18, 16.24], [-6.15, 1.09, 16.24], [-6.15, 0.0, 17.78], [-4.61, 3.26, 17.78], [-4.62, 2.18, 19.31], [-6.15, 1.08, 19.34], [-6.14, 0.0, 20.9], [-4.64, 3.27, 20.84], [-4.63, 2.16, 22.36], [-6.16, 1.06, 22.49], [-6.17, 8.58, 24.14], [-4.45, 3.23, 23.88], [-4.62, 6.3, 7.27], [-6.15, 5.48, 7.04], [-6.15, 4.35, 8.5], [-4.62, 7.64, 8.54], [-4.62, 6.52, 10.11], [-6.15, 5.43, 10.09], [-6.15, 4.35, 11.63], [-4.62, 7.62, 11.63], [-4.61, 6.53, 13.17], [-6.15, 5.44, 13.17], [-6.15, 4.35, 14.7], [-4.61, 7.61, 14.7], [-4.61, 6.53, 16.24], [-6.15, 5.44, 16.24], [-6.15, 4.35, 17.78], [-4.61, 7.61, 17.78], [-4.62, 6.52, 19.31], [-6.16, 5.44, 19.33], [-6.17, 4.35, 20.87], [-4.61, 7.61, 20.81], [-4.62, 6.53, 22.37], [-6.14, 5.45, 22.42], [-5.97, 4.41, 24.02], [-4.67, 7.61, 23.79], [-1.54, 1.95, 7.27], [-3.08, 1.13, 7.04], [-3.08, 0.0, 8.5], [-1.54, 3.29, 8.54], [-1.54, 2.17, 10.11], [-3.08, 1.08, 10.09], [-3.08, 0.0, 11.63], [-1.54, 3.27, 11.63], [-1.54, 2.18, 13.17], [-3.08, 1.09, 13.17], [-3.08, 0.0, 14.7], [-1.54, 3.26, 14.7], [-1.54, 2.18, 16.24], [-3.08, 1.09, 16.24], [-3.08, 0.0, 17.78], [-1.54, 3.26, 17.78], [-1.53, 2.17, 19.31], [-3.08, 1.1, 19.28], [-3.07, 8.7, 20.78], [-1.53, 3.26, 20.85], [-1.52, 2.17, 22.41], [-3.08, 1.14, 22.25], [-3.24, 8.64, 23.6], [-1.46, 3.29, 23.86], [-1.54, 6.3, 7.27], [-3.08, 5.48, 7.04], [-3.08, 4.35, 8.5], [-1.54, 7.64, 8.54], [-1.54, 6.52, 10.11], [-3.08, 5.43, 10.09], [-3.08, 4.35, 11.63], [-1.54, 7.62, 11.63], [-1.54, 6.53, 13.17], [-3.08, 5.44, 13.17], [-3.08, 4.35, 14.7], [-1.54, 7.61, 14.7], [-1.54, 6.53, 16.24], [-3.08, 5.44, 16.24], [-3.08, 4.35, 17.78], [-1.54, 7.61, 17.78], [-1.53, 6.52, 19.3], [-3.08, 5.44, 19.31], [-3.08, 4.34, 20.83], [-1.53, 7.62, 20.83], [-1.56, 6.51, 22.34], [-3.08, 5.45, 22.35], [-2.94, 4.32, 23.82], [-1.68, 7.69, 23.76], [-7.69, 1.95, 7.27], [-0.0, 1.13, 7.04], [-0.0, 0.0, 8.5], [-7.69, 3.29, 8.54], [-7.69, 2.17, 10.11], [-0.0, 1.08, 10.09], [-0.0, 0.0, 11.63], [-7.69, 3.27, 11.63], [-7.69, 2.18, 13.17], [0.0, 1.09, 13.17], [-9.23, 0.0, 14.7], [-7.69, 3.26, 14.7], [-7.69, 2.18, 16.24], [-9.23, 1.09, 16.24], [-9.23, 0.0, 17.78], [-7.69, 3.26, 17.78], [-7.69, 2.17, 19.33], [-9.23, 1.08, 19.33], [-9.22, 0.0, 20.89], [-7.69, 3.25, 20.88], [-7.67, 2.14, 22.44], [-0.0, 1.09, 22.46], [-0.17, 0.07, 24.08], [-7.6, 3.35, 23.87], [-7.69, 6.3, 7.27], [-0.0, 5.48, 7.04], [-0.0, 4.35, 8.5], [-7.69, 7.64, 8.54], [-7.69, 6.52, 10.11], [-0.0, 5.43, 10.09], [-0.0, 4.35, 11.63], [-7.69, 7.62, 11.63], [-7.69, 6.53, 13.17], [0.0, 5.44, 13.17], [-9.23, 4.35, 14.7], [-7.69, 7.61, 14.7], [-7.69, 6.53, 16.24], [-9.23, 5.44, 16.24], [-9.23, 4.35, 17.78], [-7.69, 7.61, 17.78], [-7.69, 6.53, 19.32], [-9.22, 5.44, 19.31], [-9.23, 4.34, 20.83], [-7.68, 7.62, 20.87], [-7.7, 6.54, 22.4], [-9.22, 5.47, 22.35], [-9.21, 4.3, 23.78], [-7.84, 7.61, 23.95], [-8.33, 8.46, 46.67], [-0.28, 2.98, 46.72], [-6.03, 0.7, 45.68], [-1.31, 0.79, 45.69], [-3.7, 1.82, 45.07], [-2.56, 7.29, 45.07], [-0.23, 0.77, 43.42], [-1.41, 3.99, 43.41], [-3.72, 7.31, 42.61], [-3.71, 2.97, 42.6], [-2.55, 0.79, 41.77], [-1.41, 6.26, 41.78], [-8.33, 8.43, 40.2], [-0.25, 2.97, 40.21], [-6.02, 0.79, 39.37], [-1.41, 0.79, 39.37], [-3.72, 1.85, 38.55], [-2.57, 7.31, 38.53], [-0.26, 0.78, 36.98], [-1.41, 4.02, 36.96], [-3.71, 7.32, 36.14], [-3.71, 2.96, 36.14], [-2.55, 0.79, 35.3], [-1.41, 6.26, 35.31], [-8.33, 8.43, 33.73], [-0.25, 2.97, 33.74], [-6.02, 0.79, 32.9], [-1.41, 0.79, 32.9], [-3.72, 1.85, 32.08], [-2.57, 7.31, 32.06], [-0.27, 0.79, 30.53], [-1.41, 4.03, 30.49], [-3.73, 7.31, 29.67], [-3.68, 2.97, 29.65], [-2.55, 0.78, 28.81], [-1.41, 6.3, 28.94], [-8.26, 8.43, 27.36], [-0.33, 2.92, 27.26], [-6.02, 0.7, 26.44], [-1.21, 0.65, 26.46], [-3.82, 1.68, 25.5], [-2.2, 7.07, 25.78], [-3.71, 4.11, 46.67], [-4.9, 7.33, 46.72], [-1.41, 5.05, 45.68], [-5.93, 5.14, 45.69], [-8.31, 6.17, 45.07], [-7.17, 2.94, 45.07], [-4.85, 5.12, 43.42], [-6.02, 8.34, 43.41], [-8.34, 2.96, 42.61], [-8.33, 7.32, 42.6], [-7.17, 5.14, 41.77], [-6.02, 1.91, 41.78], [-3.71, 4.08, 40.2], [-4.86, 7.32, 40.21], [-1.41, 5.14, 39.37], [-6.02, 5.14, 39.37], [-8.33, 6.2, 38.55], [-7.19, 2.96, 38.53], [-4.87, 5.13, 36.98], [-6.03, 8.37, 36.96], [-8.33, 2.96, 36.14], [-8.33, 7.31, 36.14], [-7.17, 5.14, 35.3], [-6.02, 1.91, 35.31], [-3.71, 4.08, 33.73], [-4.86, 7.32, 33.74], [-1.41, 5.14, 32.9], [-6.02, 5.14, 32.9], [-8.33, 6.2, 32.08], [-7.19, 2.96, 32.06], [-4.86, 5.13, 30.51], [-6.02, 8.36, 30.51], [-8.34, 2.97, 29.67], [-8.32, 7.33, 29.7], [-7.16, 5.15, 28.87], [-5.99, 1.9, 28.91], [-3.7, 4.07, 27.18], [-4.82, 7.24, 27.18], [-1.51, 4.67, 25.7], [-6.04, 5.04, 26.41], [-8.14, 6.19, 25.6], [-7.17, 2.81, 25.88]], "relaxed_positions_A": [[-4.62, 1.95, 7.27], [-6.15, 1.13, 7.04], [-6.15, 0.0, 8.5], [-4.62, 3.29, 8.54], [-4.62, 2.17, 10.11], [-6.15, 1.08, 10.09], [-6.15, 0.0, 11.63], [-4.62, 3.27, 11.63], [-4.61, 2.18, 13.17], [-6.15, 1.09, 13.17], [-6.15, 0.0, 14.7], [-4.61, 3.26, 14.7], [-4.61, 2.18, 16.24], [-6.15, 1.09, 16.24], [-6.15, 0.0, 17.78], [-4.61, 3.26, 17.78], [-4.63, 2.18, 19.32], [-6.15, 1.08, 19.34], [-6.15, 0.0, 20.91], [-4.64, 3.27, 20.86], [-4.64, 2.17, 22.38], [-6.16, 1.05, 22.51], [-6.18, 8.57, 24.16], [-4.47, 3.24, 23.91], [-4.62, 6.3, 7.27], [-6.15, 5.48, 7.04], [-6.15, 4.35, 8.5], [-4.62, 7.64, 8.54], [-4.62, 6.52, 10.11], [-6.15, 5.43, 10.09], [-6.15, 4.35, 11.63], [-4.62, 7.62, 11.63], [-4.61, 6.53, 13.17], [-6.15, 5.44, 13.17], [-6.15, 4.35, 14.7], [-4.61, 7.61, 14.7], [-4.61, 6.53, 16.24], [-6.15, 5.44, 16.24], [-6.15, 4.35, 17.78], [-4.61, 7.61, 17.78], [-4.62, 6.52, 19.32], [-6.16, 5.44, 19.33], [-6.16, 4.36, 20.88], [-4.61, 7.62, 20.84], [-4.61, 6.53, 22.39], [-6.13, 5.45, 22.44], [-5.99, 4.42, 24.05], [-4.62, 7.63, 23.84], [-1.54, 1.95, 7.27], [-3.08, 1.13, 7.04], [-3.08, 0.0, 8.5], [-1.54, 3.29, 8.54], [-1.54, 2.17, 10.11], [-3.08, 1.08, 10.09], [-3.08, 0.0, 11.63], [-1.54, 3.27, 11.63], [-1.54, 2.18, 13.17], [-3.08, 1.09, 13.17], [-3.08, 0.0, 14.7], [-1.54, 3.26, 14.7], [-1.54, 2.18, 16.24], [-3.08, 1.09, 16.24], [-3.08, 0.0, 17.78], [-1.54, 3.26, 17.78], [-1.53, 2.18, 19.32], [-3.08, 1.1, 19.29], [-3.07, 8.7, 20.79], [-1.53, 3.26, 20.86], [-1.52, 2.19, 22.44], [-3.08, 1.16, 22.28], [-3.2, 8.66, 23.61], [-1.48, 3.3, 23.91], [-1.54, 6.3, 7.27], [-3.08, 5.48, 7.04], [-3.08, 4.35, 8.5], [-1.54, 7.64, 8.54], [-1.54, 6.52, 10.11], [-3.08, 5.43, 10.09], [-3.08, 4.35, 11.63], [-1.54, 7.62, 11.63], [-1.54, 6.53, 13.17], [-3.08, 5.44, 13.17], [-3.08, 4.35, 14.7], [-1.54, 7.61, 14.7], [-1.54, 6.53, 16.24], [-3.08, 5.44, 16.24], [-3.08, 4.35, 17.78], [-1.54, 7.61, 17.78], [-1.53, 6.52, 19.3], [-3.08, 5.43, 19.32], [-3.08, 4.33, 20.85], [-1.53, 7.62, 20.82], [-1.56, 6.51, 22.32], [-3.08, 5.44, 22.37], [-2.96, 4.33, 23.85], [-1.66, 7.68, 23.73], [-7.69, 1.95, 7.27], [-0.0, 1.13, 7.04], [-0.0, 0.0, 8.5], [-7.69, 3.29, 8.54], [-7.69, 2.17, 10.11], [-0.0, 1.08, 10.09], [-0.0, 0.0, 11.63], [-7.69, 3.27, 11.63], [-7.69, 2.18, 13.17], [0.0, 1.09, 13.17], [-9.23, 0.0, 14.7], [-7.69, 3.26, 14.7], [-7.69, 2.18, 16.24], [-9.23, 1.09, 16.24], [-9.23, 0.0, 17.78], [-7.69, 3.26, 17.78], [-7.69, 2.18, 19.33], [-9.22, 1.09, 19.34], [-9.22, 0.01, 20.89], [-7.69, 3.25, 20.89], [-7.68, 2.14, 22.44], [-0.01, 1.09, 22.46], [-0.17, 0.05, 24.09], [-7.61, 3.36, 23.87], [-7.69, 6.3, 7.27], [-0.0, 5.48, 7.04], [-0.0, 4.35, 8.5], [-7.69, 7.64, 8.54], [-7.69, 6.52, 10.11], [-0.0, 5.43, 10.09], [-0.0, 4.35, 11.63], [-7.69, 7.62, 11.63], [-7.69, 6.53, 13.17], [0.0, 5.44, 13.17], [-9.23, 4.35, 14.7], [-7.69, 7.61, 14.7], [-7.69, 6.53, 16.24], [-9.23, 5.44, 16.24], [-9.23, 4.35, 17.78], [-7.69, 7.61, 17.78], [-7.69, 6.53, 19.33], [-9.22, 5.44, 19.31], [-9.23, 4.34, 20.84], [-7.68, 7.62, 20.88], [-7.7, 6.53, 22.42], [-9.23, 5.46, 22.35], [-9.22, 4.3, 23.79], [-7.85, 7.59, 23.98], [-8.36, 8.39, 46.67], [-0.32, 2.91, 46.73], [-6.07, 0.64, 45.68], [-1.35, 0.73, 45.69], [-3.74, 1.76, 45.08], [-2.6, 7.23, 45.07], [-0.27, 0.71, 43.42], [-1.45, 3.92, 43.41], [-3.76, 7.25, 42.61], [-3.75, 2.9, 42.61], [-2.59, 0.73, 41.77], [-1.44, 6.19, 41.79], [-8.36, 8.37, 40.2], [-0.28, 2.91, 40.22], [-6.06, 0.73, 39.38], [-1.44, 0.72, 39.37], [-3.76, 1.78, 38.55], [-2.61, 7.24, 38.54], [-0.3, 0.71, 36.98], [-1.45, 3.96, 36.97], [-3.75, 7.25, 36.14], [-3.75, 2.9, 36.14], [-2.59, 0.73, 35.3], [-1.44, 6.19, 35.32], [-8.36, 8.37, 33.73], [-0.28, 2.91, 33.75], [-6.06, 0.73, 32.91], [-1.44, 0.72, 32.91], [-3.76, 1.78, 32.09], [-2.61, 7.24, 32.07], [-0.32, 0.73, 30.52], [-1.45, 3.97, 30.49], [-3.77, 7.24, 29.67], [-3.73, 2.91, 29.66], [-2.62, 0.72, 28.79], [-1.43, 6.27, 28.91], [-8.35, 8.41, 27.36], [-0.39, 2.85, 27.27], [-6.08, 0.69, 26.44], [-1.31, 0.62, 26.39], [-3.92, 1.74, 25.58], [-2.39, 7.07, 25.67], [-3.75, 4.04, 46.67], [-4.94, 7.26, 46.73], [-1.45, 4.99, 45.68], [-5.96, 5.08, 45.69], [-8.35, 6.11, 45.08], [-7.21, 2.88, 45.07], [-4.88, 5.06, 43.42], [-6.06, 8.27, 43.41], [-8.37, 2.9, 42.61], [-8.36, 7.25, 42.61], [-7.2, 5.08, 41.77], [-6.06, 1.84, 41.79], [-3.75, 4.02, 40.2], [-4.9, 7.26, 40.22], [-1.45, 5.08, 39.38], [-6.06, 5.07, 39.37], [-8.37, 6.13, 38.55], [-7.22, 2.89, 38.54], [-4.91, 5.07, 36.98], [-6.06, 8.31, 36.97], [-8.37, 2.9, 36.14], [-8.36, 7.25, 36.14], [-7.2, 5.08, 35.3], [-6.06, 1.84, 35.32], [-3.75, 4.02, 33.73], [-4.9, 7.26, 33.75], [-1.45, 5.08, 32.91], [-6.06, 5.07, 32.91], [-8.37, 6.13, 32.09], [-7.22, 2.89, 32.07], [-4.91, 5.06, 30.53], [-6.06, 8.3, 30.52], [-8.39, 2.91, 29.69], [-8.37, 7.26, 29.72], [-7.21, 5.09, 28.89], [-6.04, 1.85, 28.91], [-3.75, 4.1, 27.27], [-4.91, 7.2, 27.24], [-1.52, 4.7, 25.81], [-6.11, 5.02, 26.44], [-8.21, 6.17, 25.63], [-7.23, 2.8, 25.9]], "largest_force_eV_per_A": 0.042}, "notes_on_the_results": {"warnings": ["The joined cell has next to no gap in r²SCAN, so the offsets depend on how the states there are filled."]}, "run_times": ["structure search with the learned potential PET-MAD and D3 (228 atoms): 692 s on 16 vCPUs (AMD EPYC).", "r²SCAN+rVV10 potentials and edges of a bulk crystal in our DFT code, 2 runs (2 to 12 atoms): 6 to 9 s each on 16 vCPUs (AMD EPYC, Intel Xeon).", "HSE06 band edges of a bulk crystal in our DFT code, 2 runs (2 to 12 atoms): 8 to 16 s each on 16 vCPUs (Intel Xeon).", "r²SCAN+rVV10 relaxation of a slab in our DFT code, 3 runs (84 to 228 atoms): 100 to 1,878 s each on 16 vCPUs (AMD EPYC, Intel Xeon).", "r²SCAN+rVV10 single point of a slab in our DFT code, 3 runs (84 to 228 atoms): 37 to 712 s each on 16 vCPUs (AMD EPYC, Intel Xeon)."]}